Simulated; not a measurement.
{"material": "P-43m Cu₃VS₄(100) on Pm-3m K₃OI(100)", "family": "junctions of semiconductors and insulators", "design": {"substrate": "K3OI", "film": "Cu3VS4", "fit": 1}, "method": "One abrupt interface between two stoichiometric slabs in vacuum, at 0 K, with the film strained to the substrate. Indices are on the axes of each space group's standard setting. Each crystal was relaxed beforehand in r²SCAN+rVV10 in VASP. The learned potential PET-MAD ranked its faces and endings, and with D3 chose the arrangement, and but for magnetic metals and some other magnets set the film's thinning and inner displacements and each slab's far face, which DFT holds as they are. r²SCAN+rVV10 in our DFT code (PAW, 480 eV, dipole correction) relaxed up to 6 Å on each side of the interface, and the same atoms of each slab alone, for up to three pairs of endings. The values are those of the pair with the highest work of separation less the cost of its two cuts, which is the potential's less what the bare slabs gain in DFT. That pair's bare film is then compared, by its shape, with a table, made once beforehand, of the substrates that this library's calculations relaxed for the same cut of its face. Here the most like of them lies clearly above the lowest in a cell that tiles this one, of those with no more paired anions. So the film is also started from that lowest slab, strained to fit, and relaxed and run in the same way as the search's. It ends 0.26 J/m² lower, so the work of separation, the film's bare levels and the dipole are that film's. The field that carries the film's band edges to the interface in the joined cell is still fitted with the search's own film. Band edges are those of the unstrained bulk crystals in HSE06, plus any spin–orbit shift, lined up by the atoms' potentials in each slab's middle, and followed to the interface along any field there. The spin–orbit shifts of K₃OI and Cu₃VS₄ are from r²SCAN in VASP.", "check_against_measurements": {"summary": "The valence offsets were compared with published measurements on 103 pairs, whatever face was measured, and the conduction offsets on 40, many of them derived from measured gaps. They were 0.91 and 0.93 eV off (root mean square). Half of the valence offsets were within 0.38 eV, but 19 missed by over 1 eV, and the worst by 3.9 eV. Sorted afterwards, those with a face that is said to be made neutral by a partly filled plane, or with a warning of a field, did no better than predicting no change, and those with a gap of over 6 eV were about 1.2 eV off. The work and the dipole are unchecked. About a fifth of the library was added after this comparison: most of its magnets, ordered alloys and semimetals, every crystal of over 24 atoms, and those with Pr, Nd or a noble gas.", "properties": {"valence offset": {"bar": "missed, with a mean error in a change of 0.92 eV, against a bar of 0.35 and 1.76 for predicting no change", "least_change_taken_as_resolved": "0.95 eV"}, "conduction offset": {"bar": "missed, with a mean error in a change of 0.70 eV, against a bar of 0.35 and 1.42 for predicting no change", "least_change_taken_as_resolved": "0.95 eV"}}}, "warnings": ["Nothing tests how far the two crystals would react in time, or whether this interface could be grown. Other faces, endings or oxygen contents can give very different values."], "caution": "Some of these results are doubtful; see the notes after them.", "substrate": {"formula": "K3OI", "space_group": "Pm-3m", "lattice_lengths_A": [5.258, 5.258, 5.258], "face": "(100)", "cells_in_the_ending": 1, "outer_planes_before_relaxing": "K₂O, KI at 2.6 Å", "on_the_relaxed_bare_face": "each element's outermost atom lies at a depth of 0.0 Å for K, 0.2 Å for O and 2.7 Å for I", "hse06_gap_eV": 2.36, "r2scan_rvv10_gap_without_spin_orbit_coupling_eV": 1.57, "spin_orbit_coupling_included": true, "bare_ionisation_energy_eV": 3.18, "bare_electron_affinity_eV": 0.82}, "film": {"formula": "Cu3VS4", "space_group": "P-43m", "lattice_lengths_A": [5.342, 5.342, 5.342], "face": "(100)", "cells_in_the_ending": 2, "outer_planes_before_relaxing": "Cu, S₄ at 1.4 Å, Cu₄V₂ at 2.7 Å", "on_the_relaxed_bare_face": "each element's outermost atom lies at a depth of 0.0 Å for S, 1.2 Å for Cu and 1.3 Å for V", "note": "The lattice lengths are the unstrained crystal's, and the bare levels the strained film's.", "hse06_gap_eV": 2.0, "r2scan_rvv10_gap_without_spin_orbit_coupling_eV": 1.19, "spin_orbit_coupling_included": true, "bare_ionisation_energy_eV": 6.43, "bare_electron_affinity_eV": 4.43}, "fit": "2 cells of Cu₃VS₄(100) on 2 of K₃OI(100), with [011] along [011], in 55.3 Å² and 120 atoms; the film is strained by −1.6% and −1.6% in the plane and +0.7% along its normal", "values": {"valence_offset_eV": -0.72, "conduction_offset_eV": -1.08, "work_of_separation_J_per_m2": 1.09, "shortest_distance_across_A": 1.8, "interface_dipole_eV": 2.53, "alignment": "staggered (type II), with the lower conduction edge in Cu₃VS₄ and the higher valence edge in K₃OI"}, "standard_errors": {}, "definitions": {"valence_offset_eV": "The film's valence edge less the substrate's.", "conduction_offset_eV": "The film's conduction edge less the substrate's.", "work_of_separation_J_per_m2": "The energy to part the interface into two relaxed slabs, with the film still strained.", "shortest_distance_across_A": "The shortest distance between an atom of the substrate and one of the film.", "interface_dipole_eV": "How far joining raises the film's levels against the substrate's, from where a common vacuum level puts them."}, "search": ["the learned potential PET-MAD, with D3's dispersion, relaxed 32 placings of 2 pairs of endings, and has a work of separation of 1.40 J/m² for this one, against its own bare slabs", "K₃OI ends, before relaxing and in one cell of its face, in K₂O, KI at 2.6 Å", "Cu₃VS₄(100) is made neutral by a partly filled outer plane, and ends, before relaxing and in 2 cells of its face, in Cu, S₄ at 1.4 Å, Cu₄V₂ at 2.7 Å"], "other_endings": ["with K₃OI ending in KI, K₂O at 2.6 Å, the search's own cells rank 0.73 J/m² behind in the same DFT, and that pair was taken no further"], "bonding": "shortest distance across 1.80 Å (Cu–O, the film's atom first); contacts within 1.17 times their covalent radii and 0.7 Å of both atoms' shortest: Cu–O 1.8 per nm² at 1.80 Å, S–K 14.5 per nm² at 3.27–3.49 Å", "structure": {"cell_A": [[5.258, 5.258, 0.0], [-5.258, 5.258, 0.0], [0.0, 0.0, 60.48]], "symbols": "K I K K O K I K K O K I K K O K I K K O K I K K O K I K K O K I K K O K I K K O Cu S S S S Cu Cu V Cu Cu V S S S S Cu Cu S S S S Cu Cu V Cu Cu V S S S S Cu Cu S S S S Cu Cu V Cu Cu V S S S S Cu Cu S S S S Cu Cu V Cu Cu V S S S S Cu Cu S S S S Cu Cu V Cu Cu V S S S S Cu", "substrate_atoms": 40, "positions_from_the_learned_potential_A": [[-2.63, 7.89, 6.94], [5.25, 5.26, 7.03], [0.01, 2.64, 9.52], [-2.63, 5.26, 9.53], [-2.62, 7.89, 9.46], [-2.63, 7.89, 12.12], [0.0, 0.0, 12.12], [0.0, 2.63, 14.75], [-2.63, 5.26, 14.75], [-2.63, 7.89, 14.75], [-2.63, 7.89, 17.38], [0.0, 0.0, 17.38], [0.0, 2.63, 20.01], [-2.63, 5.26, 20.01], [-2.63, 7.89, 20.01], [2.56, 2.57, 22.58], [5.24, 5.25, 22.62], [0.19, 2.7, 25.68], [-2.55, 5.45, 25.68], [2.63, 2.63, 25.02], [-2.63, 2.63, 6.94], [-0.0, 5.26, 7.03], [0.01, 7.89, 9.52], [2.62, 5.26, 9.53], [-2.62, 2.63, 9.46], [2.63, 7.89, 12.12], [0.0, 5.26, 12.12], [-0.0, 7.89, 14.75], [2.63, 5.26, 14.75], [2.63, 7.89, 14.75], [2.63, 7.89, 17.38], [0.0, 5.26, 17.38], [-0.0, 7.89, 20.01], [2.63, 5.26, 20.01], [2.63, 7.89, 20.01], [-2.59, 2.66, 22.68], [0.01, 5.27, 22.64], [-0.14, 7.94, 25.43], [2.72, 5.12, 25.45], [-2.62, 2.65, 25.22], [2.45, 2.45, 53.54], [-1.51, 6.42, 52.38], [1.16, 3.75, 52.38], [3.69, 6.47, 52.42], [1.21, 8.95, 52.42], [-2.85, 5.08, 51.11], [-0.17, 7.76, 51.1], [2.45, 2.46, 51.05], [2.49, 5.09, 51.11], [-0.18, 2.42, 51.1], [2.45, 7.71, 51.15], [3.71, 3.72, 49.79], [1.19, 1.19, 49.79], [-1.54, 3.72, 49.83], [1.19, 6.45, 49.83], [2.45, 2.46, 48.39], [2.45, 7.72, 48.42], [-1.55, 6.45, 47.01], [1.18, 3.72, 47.01], [3.71, 6.45, 47.01], [1.18, 8.97, 47.01], [-2.81, 5.08, 45.72], [-0.18, 7.71, 45.72], [2.45, 2.45, 45.72], [2.44, 5.08, 45.72], [-0.18, 2.45, 45.72], [2.45, 7.71, 45.72], [3.71, 3.72, 44.43], [1.18, 1.19, 44.43], [-1.55, 3.72, 44.43], [1.18, 6.45, 44.43], [2.45, 2.45, 43.03], [2.45, 7.71, 43.03], [-1.55, 6.45, 41.63], [1.18, 3.72, 41.63], [3.71, 6.45, 41.63], [1.18, 8.97, 41.63], [-2.81, 5.08, 40.34], [-0.18, 7.71, 40.34], [2.45, 2.45, 40.34], [2.44, 5.08, 40.34], [-0.18, 2.45, 40.34], [2.45, 7.71, 40.34], [3.71, 3.72, 39.05], [1.18, 1.19, 39.05], [-1.55, 3.72, 39.05], [1.18, 6.45, 39.05], [2.45, 2.45, 37.65], [2.45, 7.71, 37.65], [-1.55, 6.45, 36.25], [1.18, 3.72, 36.25], [3.71, 6.45, 36.25], [1.18, 8.97, 36.25], [-2.81, 5.08, 34.96], [-0.18, 7.71, 34.96], [2.45, 2.45, 34.95], [2.44, 5.08, 34.96], [-0.18, 2.45, 34.96], [2.45, 7.71, 34.95], [3.71, 3.72, 33.67], [1.18, 1.19, 33.66], [-1.55, 3.72, 33.67], [1.18, 6.45, 33.66], [2.45, 2.46, 32.26], [2.45, 7.71, 32.27], [-1.54, 6.46, 30.85], [1.21, 3.72, 30.84], [3.7, 6.43, 30.88], [1.16, 8.96, 30.88], [-2.85, 5.09, 29.63], [-0.18, 7.73, 29.54], [-2.81, 7.71, 29.55], [2.48, 5.08, 29.54], [-0.17, 2.41, 29.64], [2.46, 7.71, 29.61], [-1.58, 8.93, 28.22], [-4.09, 6.43, 28.3], [-1.49, 3.76, 28.37], [1.21, 6.47, 28.24], [2.52, 7.79, 27.02]], "relaxed_positions_A": [[-2.63, 7.89, 6.94], [5.25, 5.26, 7.03], [0.01, 2.64, 9.52], [-2.63, 5.26, 9.53], [-2.62, 7.89, 9.46], [-2.63, 7.89, 12.12], [0.0, 0.0, 12.12], [0.0, 2.63, 14.75], [-2.63, 5.26, 14.75], [-2.63, 7.89, 14.75], [-2.63, 7.89, 17.38], [0.0, 0.0, 17.38], [0.0, 2.63, 20.01], [-2.63, 5.26, 20.01], [-2.63, 7.89, 20.01], [2.58, 2.58, 22.56], [5.25, 5.25, 22.72], [0.16, 2.68, 25.57], [-2.57, 5.42, 25.58], [2.62, 2.62, 25.01], [-2.63, 2.63, 6.94], [-0.0, 5.26, 7.03], [0.01, 7.89, 9.52], [2.62, 5.26, 9.53], [-2.62, 2.63, 9.46], [2.63, 7.89, 12.12], [0.0, 5.26, 12.12], [0.0, 7.89, 14.75], [2.63, 5.26, 14.75], [2.63, 7.89, 14.75], [2.63, 7.89, 17.38], [0.0, 5.26, 17.38], [0.0, 7.89, 20.01], [2.63, 5.26, 20.01], [2.63, 7.89, 20.01], [-2.61, 2.65, 22.65], [0.0, 5.26, 22.74], [-0.15, 7.92, 25.38], [2.67, 5.11, 25.39], [-2.64, 2.62, 25.21], [2.45, 2.45, 53.56], [-1.51, 6.42, 52.39], [1.17, 3.75, 52.39], [3.7, 6.47, 52.43], [1.22, 8.95, 52.43], [-2.84, 5.08, 51.12], [-0.16, 7.76, 51.11], [2.46, 2.45, 51.06], [2.5, 5.09, 51.12], [-0.18, 2.42, 51.12], [2.46, 7.71, 51.16], [3.72, 3.72, 49.8], [1.19, 1.19, 49.8], [-1.54, 3.72, 49.84], [1.19, 6.45, 49.85], [2.45, 2.46, 48.4], [2.46, 7.71, 48.44], [-1.54, 6.45, 47.02], [1.19, 3.72, 47.02], [3.72, 6.45, 47.02], [1.19, 8.97, 47.02], [-2.81, 5.08, 45.73], [-0.17, 7.71, 45.73], [2.45, 2.45, 45.73], [2.45, 5.08, 45.73], [-0.17, 2.45, 45.73], [2.45, 7.71, 45.73], [3.72, 3.72, 44.44], [1.19, 1.19, 44.44], [-1.54, 3.72, 44.44], [1.19, 6.45, 44.44], [2.45, 2.45, 43.04], [2.45, 7.71, 43.04], [-1.54, 6.45, 41.64], [1.19, 3.72, 41.64], [3.72, 6.45, 41.64], [1.19, 8.97, 41.64], [-2.81, 5.08, 40.35], [-0.17, 7.71, 40.35], [2.45, 2.45, 40.35], [2.45, 5.08, 40.35], [-0.17, 2.45, 40.35], [2.45, 7.71, 40.35], [3.72, 3.72, 39.06], [1.19, 1.19, 39.06], [-1.54, 3.72, 39.06], [1.19, 6.45, 39.06], [2.45, 2.45, 37.66], [2.45, 7.71, 37.66], [-1.54, 6.45, 36.26], [1.19, 3.72, 36.26], [3.72, 6.45, 36.26], [1.19, 8.97, 36.26], [-2.81, 5.08, 34.97], [-0.17, 7.71, 34.97], [2.45, 2.45, 34.97], [2.45, 5.08, 34.97], [-0.17, 2.45, 34.97], [2.45, 7.71, 34.97], [3.72, 3.72, 33.68], [1.19, 1.19, 33.68], [-1.54, 3.72, 33.68], [1.19, 6.45, 33.68], [2.46, 2.46, 32.27], [2.45, 7.71, 32.29], [-1.53, 6.46, 30.86], [1.21, 3.73, 30.86], [3.71, 6.43, 30.89], [1.17, 8.97, 30.9], [-2.84, 5.1, 29.63], [-0.18, 7.74, 29.55], [-2.8, 7.71, 29.55], [2.49, 5.08, 29.55], [-0.16, 2.41, 29.63], [2.46, 7.72, 29.62], [-1.58, 8.94, 28.23], [-4.07, 6.45, 28.29], [-1.5, 3.76, 28.37], [1.22, 6.48, 28.25], [2.53, 7.79, 27.01]], "largest_force_eV_per_A": 0.019}, "notes_on_the_results": {"warnings": ["Cu₃VS₄'s bare levels, and so the dipole, are those of its partly filled plane, and may be far from a real surface's. So may the line-up, where the crystals hardly bond.", "Alone, the slab of Cu₃VS₄ has rearranged, moving an atom of Cu by 3.7 Å. Its bare levels are that slab's, and the work is measured against it.", "The joined cell is the search's own, and wasn't started again from the lower bare film, so it may not be the lowest. A lower one would have a higher work, and could have another line-up and dipole.", "The comparison with measurements had each search's own bare slabs and joined cell, so it doesn't test a work that is found this way."]}, "run_times": ["structure search with the learned potential PET-MAD and D3 (120 atoms): 180 s on 16 vCPUs (Intel Xeon).", "r²SCAN+rVV10 potentials and edges of a bulk crystal in our DFT code, 2 runs (5 to 8 atoms): 8 to 9 s each on 16 vCPUs (AMD EPYC).", "HSE06 band edges of a bulk crystal in our DFT code, 2 runs (5 to 8 atoms): 13 to 16 s each on 16 vCPUs (AMD EPYC, Intel Xeon).", "r²SCAN+rVV10 relaxation of a slab in our DFT code, 5 runs (40 to 120 atoms): 19 to 548 s each on 16 vCPUs (AMD EPYC, Intel Xeon).", "r²SCAN+rVV10 single point of a slab in our DFT code, 5 runs (40 to 120 atoms): 50 to 523 s each on 16 vCPUs (Intel Xeon).", "r²SCAN+rVV10 relaxation of the film that starts from the table's slab in our DFT code (80 atoms): 222 s on 16 vCPUs (Intel Xeon).", "r²SCAN+rVV10 single point of the film that starts from the table's slab in our DFT code (80 atoms): 397 s on 16 vCPUs (Intel Xeon).", "HSE06 band edges of K₃OI, at listed points and over the zone, in our DFT code (5 atoms): 17 s on 16 vCPUs (Intel Xeon).", "HSE06 band edges of Cu₃VS₄, at listed points and over the zone, in our DFT code (8 atoms): 15 s on 16 vCPUs (Intel Xeon)."]}